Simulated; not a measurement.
{"reaction": "Ni(dmap)2 + SiH2Cl2 → NiH(dmap) + SiHCl2OCH(CH2N(CH3)2)(CH3)", "what": "Exchange of ligands in the gas: dmap on Ni changes places with H on the Si of SiH2Cl2.", "abbreviations": {"dmap": "1-dimethylamino-2-propoxide, C5H12NO"}, "about": "One reaction of two uncharged molecules in the gas. The first is a precursor for atomic layer or chemical vapour deposition, a fragment of one or the product of its earlier exchanges, and the other a co-reactant, etchant, by-product or radical that it may meet. Such reactions run where doses overlap, and are only analogues of those on a surface. The reaction was listed by rule, so the same pair may react faster in another way, and its molecules may never have been made. Each is taken as a monomer, though some, such as BH3 and many of Al's, dimerise. Formulas show which atoms are joined, and no multiple bonds.", "method": {"program": "PySCF 2.15.1, in Gaussian basis sets with density fitting. Elements beyond Kr have scalar-relativistic core potentials, and lighter ones no relativity.", "search": "The learned potential OrbMol-v2 searched each molecule's shapes, conformers and spins. It sought the path from random guesses with the bonds half made, and by drawing the free molecules together, and followed each saddle down on both sides. Isomers of one complex are taken to interconvert freely.", "structures": "The lowest few forms of each molecule and the lowest path's saddles were relaxed in ωB97X-D3(BJ), in def2-TZVP with def2-SVP on C and H. So were that path's intermediates, and the reactants' complex and the deepest one where the potential binds them by over 34 kJ/mol, in one whole spin. That functional also gave the harmonic vibrations (by finite differences), the dipoles, the Mayer bond orders and the Hirshfeld charges, whose free atoms are spherical, spin-restricted Hartree–Fock ones.", "energies": "Single points on those structures in def2-TZVPD, with no counterpoise correction. ωB97M-V is the main method, and each molecule has the spin that is lowest in it. Open shells are unrestricted, and so is a singlet saddle, pair's complex or molecule with a partly filled d shell, where ωB97X-D3(BJ) finds that lower. Those states were tested for stability only in that functional, from which the others start. The d⁰ molecules of Cr, Ru and Os were tested too, unless a doubt says otherwise, but are taken as open shells only where all four functionals prefer that by 8 kJ/mol or more, since exact exchange favours it. Other singlet molecules are restricted and untested. r²SCAN has no exact exchange, and usually puts barriers too low. Spin–orbit coupling is left out, but for the levels of free O, OH and halogen atoms, which are from separate first-order PBE0 runs in our DFT code.", "thermal_terms": "Ideal gases at 1 bar, of rigid rotors with unscaled harmonic vibrations, each in one conformer. The entropy of modes under about 100 cm⁻¹ is damped by Grimme's formula. All the methods share these terms.", "rates": "Transition-state theory from the free reactants over each saddle, with Eckart's tunnelling. That is in series with their meeting, as hard spheres 5 Å across, and with the products' parting, by detailed balance with such a meeting (or for a single product, with its falling apart at kT/h). They're forward rates, in the limit of high pressure, with any complex in a steady state. An error of 10 kJ/mol changes one eightfold at 300 °C. The shared entropies' error can be tenfold too, and isn't in the spread."}, "known_errors": ["Against measurements on small molecules, ωB97M-V missed three of our five marks. Its reaction enthalpies are off by 7 kJ/mol on average (8%) in 27 cases with no transition metal, which passed, and by 20 (24%) in 14 with one, which missed. Its 16 rates of abstraction are off threefold on average, which passed. Its 12 other rates are off twentyfold, and their changes between like cases by 106%, which missed. The worst are its only two of transition metals: Ti(NMe2)4 with NH3 is ten million times too slow, for no known reason, and Fe(CO)4 with H2, which changes spin, 20,000 times too fast. Its 20 activation energies are off by 7 kJ/mol (42%), which missed. In that order CCSD(T), which lacks that Ti case, is off by 6%, 16%, elevenfold, eightfold and 21%. Four more cases have no calculated rate. Nearly all the rates are of silanes and germanes, and none is of Mo, W, Ru, Rh or Ir, nor of an exchange between centres, a silylation, an addition to an oxo or a transfer of O.", "In 47 random cases with a rate, most of them small, a separate search from other random starts gave one over ten times higher in 1 (2%), by 300,000 times, and over ten times lower in 2.", "DFT refines only the potential's lowest saddle for a stage, unless that fails. "], "molecules": {"Ni(dmap)2": {"spin": "singlet", "other_spins_over_it_kJ_mol": {"triplet": {"ωB97M-V": 12.9, "PW6B95-D3(BJ)": 12.9, "PBE0-D3(BJ)": 5.3, "r²SCAN-D4": 21.1}}, "reacting_bonds": ["Ni–O 1.84 Å, order 0.71; summed over that group's 2 donor atoms, 1.19"], "charges_e": ["Ni +0.17"], "dipole_D": 0.41, "symmetry_number": 2}, "SiH2Cl2": {"spin": "singlet", "reacting_bonds": ["Si–H 1.47 Å, order 0.94"], "charges_e": ["Si +0.35"], "dipole_D": 1.23, "symmetry_number": 2}, "NiH(dmap)": {"spin": "triplet", "other_spins_over_it_kJ_mol": {"singlet, as one determinant that mixes spins (⟨S²⟩ is 0.59 in ωB97M-V), so the pure spin's gap can be twice this": {"ωB97M-V": 30.2, "PW6B95-D3(BJ)": 27.3, "PBE0-D3(BJ)": 32.2, "r²SCAN-D4": 31.1}}, "reacting_bonds": ["Ni–H 1.56 Å, order 0.95"], "charges_e": ["Ni +0.26"], "dipole_D": 4.65, "symmetry_number": 1}, "SiHCl2OCH(CH2N(CH3)2)(CH3)": {"spin": "singlet", "reacting_bonds": ["Si–O 1.64 Å, order 1.16; summed over that group's 2 donor atoms, 1.51"], "charges_e": ["Si +0.34"], "dipole_D": 7.14, "symmetry_number": 1}}, "reaction_enthalpy_at_298_K_kJ_mol": {"ωB97M-V": 39.8, "PW6B95-D3(BJ)": 41.7, "PBE0-D3(BJ)": 34.9, "r²SCAN-D4": 58.8, "range": "23.9 kJ/mol, 55% of their mean size", "signs": "agree"}, "of_which_zero_point_kJ_mol": -4.6, "reaction_entropy_at_298_K_J_mol_K": 45.3, "ωB97M-V_reaction_free_energy_at_1_bar_kJ_mol": {"100 °C": 22.6, "200 °C": 17.7, "300 °C": 12.6, "400 °C": 7.5}, "paths": [{"whole_spin": "singlet", "tries": 224, "path": "The lowest found. A lower one may exist.", "stages": [{"saddle_between": "the reactants' complex and the products' complex, by descents in DFT", "imaginary_mode_cm-1": "63i", "enthalpy_over_the_free_reactants_at_298_K_kJ_mol": {"ωB97M-V": -13.1, "PW6B95-D3(BJ)": -31.4, "PBE0-D3(BJ)": -26.3, "r²SCAN-D4": -4.3, "range": "27.1 kJ/mol, 144% of their mean size", "signs": "agree"}, "of_which_zero_point_kJ_mol": 8.8, "entropy_at_298_K_J_mol_K": -201.2, "parting": ["Ni–O 1.98 Å, order 0.35", "Si–H 1.62 Å, order 0.61"], "forming": ["Ni–H 1.75 Å, order 0.34", "Si–O 1.77 Å, order 0.79; summed over that group's 2 donor atoms, 1.33"], "other_bonds_between_the_two": ["Ni–Cl 2.50 Å, order 0.36", "Ni–Si 2.54 Å, order 0.22"], "charge_on_the_first_reactants_atoms_e": 0.37, "spin_on_them": -0.02, "structure_Å": "Ni 0.00 0.00 0.00; C -0.72 0.41 -3.93; H 0.14 1.10 -3.93; H -0.63 -0.28 -4.79; H -1.64 1.01 -4.05; C -0.78 -0.35 -2.60; H -1.66 -1.03 -2.65; O -0.91 0.53 -1.53; C 0.48 -1.20 -2.40; H 0.53 -2.07 -3.08; H 1.36 -0.56 -2.58; N 0.55 -1.64 -0.99; C -0.44 -2.70 -0.70; H -1.45 -2.33 -0.91; H -0.24 -3.59 -1.32; H -0.38 -2.96 0.36; C 1.90 -2.11 -0.64; H 2.17 -3.00 -1.23; H 2.63 -1.31 -0.83; H 1.93 -2.35 0.43; C -2.17 3.26 0.86; H -2.32 3.30 1.95; H -2.37 4.26 0.43; H -2.88 2.55 0.43; C -0.75 2.83 0.54; H -0.64 2.72 -0.55; O -0.50 1.55 1.13; C 0.30 3.80 1.10; H 0.42 4.68 0.45; H 0.00 4.12 2.10; N 1.58 3.06 1.23; C 2.51 3.77 2.13; H 2.74 4.77 1.73; H 2.05 3.85 3.12; H 3.43 3.18 2.22; C 2.22 2.92 -0.09; H 1.53 2.44 -0.80; H 3.11 2.28 0.01; H 2.52 3.91 -0.47; Cl 0.23 -0.84 2.34; Si 1.04 1.24 1.96; H 1.55 0.59 0.56; H 2.40 0.99 2.52; Cl 0.30 2.07 3.83"}], "lowest_complexes_found": [{"what": "the products' complex", "enthalpy_over_the_free_reactants_at_298_K_kJ_mol": {"ωB97M-V": -58.9, "PW6B95-D3(BJ)": -50.1, "PBE0-D3(BJ)": -48.4, "r²SCAN-D4": -51.9, "range": "10.5 kJ/mol, 20% of their mean size", "signs": "agree"}, "entropy_at_298_K_J_mol_K": -173.8, "parting": ["Ni–N 1.98 Å, order 0.41", "Si–H 3.48 Å, order 0.00"], "forming": ["Ni–H 1.48 Å, order 1.01", "Si–O 1.61 Å, order 1.23"], "charge_on_the_first_reactants_atoms_e": 0.04}, {"what": "the reactants' complex", "enthalpy_over_the_free_reactants_at_298_K_kJ_mol": {"ωB97M-V": -45.9, "PW6B95-D3(BJ)": -48.1, "PBE0-D3(BJ)": -46.1, "r²SCAN-D4": -34.2, "range": "13.9 kJ/mol, 32% of their mean size", "signs": "agree"}, "entropy_at_298_K_J_mol_K": -184.1, "parting": ["Ni–O 1.92 Å, order 0.42; summed over that group's 2 donor atoms, 0.89", "Si–H 1.48 Å, order 0.92"], "forming": ["Ni–H 2.53 Å, order 0.05", "Si–O 1.90 Å, order 0.53"], "charge_on_the_first_reactants_atoms_e": 0.36}]}, {"whole_spin": "triplet", "tries": 88, "path": "The lowest found. A lower one may exist.", "stages": [{"no_barrier": "On the potential the free reactants can fall together into an intermediate with both the old and the new bonds with no barrier. ωB97X-D3(BJ) single points at 21 places on that approach, from -8 to -57 kJ/mol over those molecules in their lowest spins, show none over 4 kJ/mol, though one between two of them wouldn't show, and that functional and basis tend to bind more than ωB97M-V does."}, {"no_barrier": "On the potential the free products can fall together into an intermediate with both the old and the new bonds with no barrier. ωB97X-D3(BJ) single points at 25 places on that approach, from -15 to -136 kJ/mol over those molecules in their lowest spins, show none over 4 kJ/mol, though one between two of them wouldn't show, and that functional and basis tend to bind more than ωB97M-V does."}]}], "rates": {"whole_spin": "triplet", "no_saddle": "The methods enter only by the reaction's free energy, so their agreement says nothing of the rate's error.", "°C": [100, 200, 300, 400], "log10_rate_constant_cm3_per_molecule_and_s": {"ωB97M-V": [-12.8, -11.5, -10.7, -10.2], "PW6B95-D3(BJ)": [-13.1, -11.7, -10.9, -10.3], "PBE0-D3(BJ)": [-12.1, -11.0, -10.3, -9.9], "r²SCAN-D4": [-15.5, -13.6, -12.4, -11.6], "range": [3.4, 2.6, 2.1, 1.7]}, "ωB97M-V_log10_chance_per_collision": [-3.2, -2.0, -1.2, -0.7], "ωB97M-V_limited_at_300_°C_by": "the products' parting, so this is only a ceiling, and the need to line up can make the real rate far lower"}, "doubts": ["Some of these results are doubtful; see the notes after them."], "notes_on_the_results": {"doubts": ["The singlet saddle mixes spins (⟨S²⟩ is 0.82 in ωB97M-V, for 0), so one determinant describes it poorly, and nothing was projected out.", "A complex mixes spins (⟨S²⟩ is 0.18 in ωB97M-V, for 0), so one determinant describes it poorly, and nothing was projected out.", "The rate is the triplet path's, which the reactants in their lowest spins can reach only by a change of spin. That crossing wasn't calculated, and can make it far slower.", "The singlet path, which the reactants enter with no crossing, gives a log10 rate constant of -15.5 at 300 °C in ωB97M-V, which is what would remain if they never crossed on the way in."]}, "run_times": ["search over shapes, conformers and spins, with the learned potential OrbMol-v2 (39 atoms): 266 s on 16 vCPUs (AMD EPYC).", "ωB97X-D3(BJ) relaxations and vibrations, and single points in four functionals, in PySCF (39 atoms): 8,293 s on 32 vCPUs (AMD EPYC).", "search over shapes, conformers and spins, with the learned potential OrbMol-v2, 3 runs (5 to 23 atoms): 13 to 187 s each on 4 vCPUs (AMD EPYC, Intel Xeon).", "ωB97X-D3(BJ) relaxations and vibrations, and single points in four functionals, in PySCF (5 atoms): 66 s on 4 vCPUs (AMD EPYC).", "ωB97X-D3(BJ) relaxations and vibrations, and single points in four functionals, in PySCF (21 atoms): 4,533 s on 8 vCPUs (AMD EPYC).", "ωB97X-D3(BJ) relaxations and vibrations, and single points in four functionals, in PySCF (23 atoms): 2,184 s on 16 vCPUs (Intel Xeon).", "search for a reaction's path, with the learned potential OrbMol-v2, 2 runs (44 atoms): 2,876 to 5,138 s each on 16 vCPUs (AMD EPYC).", "a saddle search in PySCF, with no result as it passed its time limit: 60,004 s on 32 vCPUs (AMD EPYC).", "ωB97X-D3(BJ) saddle search and vibrations, and single points in four functionals, in PySCF (44 atoms): 54,246 s on 60 vCPUs (Intel Xeon).", "ωB97X-D3(BJ) relaxation of a complex, its vibrations, and single points in four functionals, in PySCF, 2 runs (44 atoms): 19,518 to 34,724 s each on 32 vCPUs (AMD EPYC).", "search for a reaction's path, with the learned potential OrbMol-v2 (44 atoms): 2,571 s on 32 vCPUs (AMD EPYC).", "ωB97X-D3(BJ) single points along a path, in PySCF, 2 runs (44 atoms): 13,823 to 16,368 s each on 32 vCPUs (AMD EPYC, Intel Xeon)."]}